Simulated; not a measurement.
{"property": "migration barrier, by several methods", "host": "C", "host_structure": "diamond-cubic", "defect": "interstitial Ni", "charge": 0, "unpaired_electrons": 0, "definition": "The highest point of the lowest path that was found on which the guest can travel without end in at least one direction, counted from the defect's lowest form (a form is a relaxed local minimum), at a fixed charge and spin. As for diffusion in equilibrium, the path needn't pass through that form, though a guest that starts there has to get out of it first. The guest may take a host atom's site while that atom stays beside it (within 3.3 Å for the lowest form, unless the path has a lower one, and about 4.7 Å on the way, or 0.3 Å more in the larger cell). It leaves out the energy to form the defect, and any trapping at others. That path is r²SCAN's, for travel in all three dimensions. A rough first look in r²SCAN tried the charges +2, +1 and 0. This one was taken as the lowest of those over part of the gap. It needn't be the stable one at a given Fermi level.", "in_every_method": "The structures are r²SCAN's, in fixed supercells on the host's r²SCAN lattice, and the other methods' values are at those. A method shares the doubts of those that it builds on. There is no zero-point, thermal or spin–orbit term, and the two functionals have no added dispersion term. The values are for supercells with no spin polarisation, and a state with opposite moments on two parts of the defect can be lower.", "check_against_measurements": "The measured barriers were of guests and vacancies, mostly in silicon, all under 2.1 eV, and none of a halogen. RPA+ and CCSD(T) came no nearer than r²SCAN. The search can miss a lower form or path, which no later method would mend, and a measured barrier can include trapping or be along a harder direction.", "methods": [{"method": "r²SCAN", "program": "dft", "how": "Plane-wave PAW DFT, on the host's r²SCAN lattice, with the supercell fixed and all atoms free. Forms were relaxed from many starts and joined by climbing-image elastic bands, in r²SCAN at 420 eV, in 128 sites with one mean-value k-point. The search then went on from its low forms and hops in 432 sites with the Γ point. In all it took 61 relaxations and 34 bands in r²SCAN. r²SCAN's barrier is from single points on the deciding structures, at 520 eV with one mean-value k-point. Those runs were made earlier, and aren't among the times below.", "known_error": "It missed 20 measured barriers in covalent semiconductors by 0.11 eV on average (at worst 0.75 too low).", "barrier_eV": 0.42}, {"method": "HSE06", "program": "dft", "how": "r²SCAN's value, plus the change from r²SCAN to HSE06 in self-consistent single points, in 128 sites at 520 eV with one mean-value k-point.", "known_error": "It missed 20 measured barriers in covalent semiconductors by 0.14 eV on average (at worst 0.76 too low).", "barrier_eV": 0.48}, {"method": "RPA+ on r²SCAN's orbitals", "program": "dft", "how": "r²SCAN's value, plus the change from r²SCAN to exact exchange with random-phase correlation and a local short-range correction, evaluated once on r²SCAN's orbitals. That is for the whole cell of 128 sites at 500 eV, without the cores' correlation, at the one k-point (½, ½, 0).", "known_error": "It missed 19 measured barriers in covalent semiconductors by 0.11 eV on average (at worst 0.78 too low). Another k-point moved its change by up to 0.24 eV in a test with a small gap, and by 0.03 or less in four others.", "barrier_eV": 0.45, "each_run_with_its_scf": ["20.3 minutes on 32 vCPUs, with 24 GiB", "19.8 minutes on 32 vCPUs, with 24 GiB"]}, {"method": "RPA+ on HSE06's orbitals", "program": "dft", "how": "HSE06's value, plus the change from HSE06 to exact exchange with random-phase correlation and a local short-range correction, evaluated once on HSE06's orbitals. That is for the whole cell of 128 sites at 500 eV, without the cores' correlation, at the one k-point (½, ½, 0).", "known_error": "It missed 20 measured barriers in covalent semiconductors by 0.11 eV on average (at worst 0.77 too low). Other k-points moved its change by up to 0.05 eV in five hops in Si and Ge.", "barrier_eV": 0.41, "each_run_with_its_scf": ["21.6 minutes on 32 vCPUs, with 30 GiB", "21.5 minutes on 32 vCPUs, with 30 GiB"]}, {"method": "CCSD(T) embedded in RPA+", "program": "dft", "how": "The value in RPA+ on HSE06's orbitals, plus the change when coupled cluster with singles, doubles and perturbative triples replaces it for 62 electrons on and around 1 Ni and 7 C, in the same cell and at the same k-point. It keeps about 8 to 11 virtual natural orbitals for each occupied one, with an MP2 correction for more. The rest of the crystal stays in RPA+.", "known_error": "It missed 20 measured barriers in covalent semiconductors by 0.11 eV on average (at worst 0.73 too low). A larger region or more virtual orbitals moved it by up to 0.03 eV in five simple closed-shell hops.", "barrier_eV": 0.25, "each_run_with_its_scf_and_rpa": ["52.3 minutes on 32 vCPUs, with 38 GiB", "50.3 minutes on 32 vCPUs, with 38 GiB"]}], "warnings_in_those_runs": {"correlation_precision": "With these settings, the correlated method runs partly below double precision."}, "structures": {"about": "r²SCAN's places in the smaller cell, in Å, of the atoms near the change, at the minimum and then at the saddle, where like atoms are paired by nearness. The saddle needn't lie beside the minimum, so the arrows needn't show a single hop, and an atom's periodic image may be nearer to the guest than the place that is shown. A star marks CCSD(T)'s region.", "unit_cell_ang": [[3.56, 0.0, 0.0], [0.0, 3.56, 0.0], [0.0, 0.0, 3.56]], "supercell_ang": [[0.0, 7.12, 7.12], [7.12, 0.0, 7.12], [7.12, 7.12, 0.0]], "atoms": ["Ni* 0.00 0.00 0.00 → 0.09 0.39 -0.29", "C* -0.47 1.47 0.76 → -0.46 1.50 0.80", "C* -0.75 -0.48 -1.47 → -0.67 -0.69 -1.38", "C* 1.47 -0.75 0.48 → 1.34 -0.60 0.57", "C* -1.65 0.26 -0.54 → -1.62 0.21 -0.48", "C* 0.53 -1.65 -0.27 → 0.34 -1.54 -0.37", "C* 0.28 0.53 1.65 → 0.36 0.42 1.57", "C* 1.23 1.23 -1.23 → 1.34 1.27 -1.28", "C 0.37 2.20 -0.30 → 0.36 2.26 -0.28", "C 0.30 0.37 -2.20 → 0.35 0.33 -2.22", "C 2.21 0.30 -0.37 → 2.21 0.34 -0.35", "C -1.41 -1.42 1.42 → -1.42 -1.42 1.42", "C -2.37 -0.57 0.50 → -2.36 -0.57 0.53", "C -0.50 -2.38 0.57 → -0.54 -2.35 0.55", "C -0.56 -0.50 2.38 → -0.54 -0.53 2.35", "C -2.37 1.27 -1.27 → -2.36 1.22 -1.26", "C -0.54 3.02 -1.22 → -0.54 3.04 -1.22", "C -1.43 2.14 -2.13 → -1.42 2.11 -2.12", "C -0.55 1.26 -3.05 → -0.54 1.23 -3.03", "C -1.48 2.18 1.47 → -1.47 2.19 1.50", "C 1.27 -2.38 -1.27 → 1.25 -2.35 -1.25", "C 1.28 1.27 2.38 → 1.28 1.25 2.38", "C -1.47 -1.49 -2.19 → -1.48 -1.51 -2.20", "C 2.19 -1.47 1.49 → 2.15 -1.45 1.45", "C 1.27 3.05 0.56 → 1.28 3.07 0.57", "C 1.23 -0.55 -3.03 → 1.25 -0.56 -3.04", "C 3.03 1.22 0.55 → 3.04 1.24 0.55", "C 2.15 2.13 1.44 → 2.15 2.14 1.45", "C 3.06 -0.55 -1.26 → 3.05 -0.55 -1.24", "C 2.13 2.12 -2.12 → 2.15 2.14 -2.14", "C 2.14 -1.44 -2.14 → 2.13 -1.44 -2.13"]}, "run_times": ["r²SCAN single point, in the DFT code, 2 runs (129 atoms): 7 to 8 s each on 16 vCPUs (AMD EPYC).", "HSE06 single point, in the DFT code, 2 runs (129 atoms): 27 to 32 s each on 16 vCPUs (AMD EPYC).", "RPA+ single point on r²SCAN's orbitals, in the DFT code, 2 runs (129 atoms): 1,189 to 1,218 s each on 32 vCPUs (AMD EPYC).", "RPA+ single point on HSE06's orbitals, in the DFT code, 2 runs (129 atoms): 1,291 to 1,297 s each on 32 vCPUs (AMD EPYC).", "CCSD(T) within RPA+ single point on HSE06's orbitals, in the DFT code, 2 runs (129 atoms): 3,021 to 3,141 s each on 32 vCPUs (AMD EPYC)."]}